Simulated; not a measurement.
{"material": "P-43m Cu₃NbS₄(100) on P4₂/nmc Zn₃P₂(001)", "family": "junctions of semiconductors and insulators", "design": {"substrate": "Zn3P2", "film": "Cu3NbS4", "fit": 1}, "method": "One abrupt interface between two stoichiometric slabs in vacuum, at 0 K, with the film strained to the substrate. Indices are on the axes of each space group's standard setting. Each crystal was relaxed beforehand in r²SCAN+rVV10 in VASP. The learned potential PET-MAD ranked its faces and endings, and with D3 chose the arrangement, and but for magnetic metals and some other magnets set the film's thinning and inner displacements and each slab's far face, which DFT holds as they are. r²SCAN+rVV10 in our DFT code (PAW, 480 eV, dipole correction) relaxed up to 6 Å on each side of the interface, and the same atoms of each slab alone, for up to three pairs of endings. The values are those of the pair with the highest work of separation less the cost of its two cuts, which is the potential's less what the bare slabs gain in DFT. That pair's bare film is then compared, by its shape, with a table, made once beforehand, of the substrates that this library's calculations relaxed for the same cut of its face. Here the most like of them lies clearly above the lowest in a cell that tiles this one, of those with no more paired anions. So the film is also started from that lowest slab, strained to fit, and relaxed and run in the same way as the search's. It ends 0.26 J/m² lower, so the work of separation, the film's bare levels and the dipole are that film's. The field that carries the film's band edges to the interface in the joined cell is still fitted with the search's own film. Band edges are those of the unstrained bulk crystals in HSE06, plus any spin–orbit shift, lined up by the atoms' potentials in each slab's middle, and followed to the interface along any field there. The spin–orbit shifts of Zn₃P₂ and Cu₃NbS₄ are from r²SCAN in VASP.", "check_against_measurements": {"summary": "The valence offsets were compared with published measurements on 103 pairs, whatever face was measured, and the conduction offsets on 40, many of them derived from measured gaps. They were 0.91 and 0.93 eV off (root mean square). Half of the valence offsets were within 0.38 eV, but 19 missed by over 1 eV, and the worst by 3.9 eV. Sorted afterwards, those with a face that is said to be made neutral by a partly filled plane, or with a warning of a field, did no better than predicting no change, and those with a gap of over 6 eV were about 1.2 eV off. The work and the dipole are unchecked. About a fifth of the library was added after this comparison: most of its magnets, ordered alloys and semimetals, every crystal of over 24 atoms, and those with Pr, Nd or a noble gas.", "properties": {"valence offset": {"bar": "missed, with a mean error in a change of 0.92 eV, against a bar of 0.35 and 1.76 for predicting no change", "least_change_taken_as_resolved": "0.95 eV"}, "conduction offset": {"bar": "missed, with a mean error in a change of 0.70 eV, against a bar of 0.35 and 1.42 for predicting no change", "least_change_taken_as_resolved": "0.95 eV"}}}, "warnings": ["Only those faces of Zn₃P₂ that have small cells were tried, so it may have one of lower energy.", "Nothing tests how far the two crystals would react in time, or whether this interface could be grown. Other faces, endings or oxygen contents can give very different values."], "caution": "Some of these results are doubtful; see the notes after them.", "substrate": {"formula": "Zn3P2", "space_group": "P4_2/nmc", "lattice_lengths_A": [7.996, 7.996, 11.306], "face": "(001)", "cells_in_the_ending": 1, "outer_planes_before_relaxing": "P₂, Zn₂ at 1.2 Å, Zn₄ at 1.6 Å, P₄ at 2.9 Å (the cut goes through a plane of P₄, and leaves it partly filled, with P₂)", "on_the_relaxed_bare_face": "each element's outermost atom lies at a depth of 0.0 Å for P and 0.2 Å for Zn", "hse06_gap_eV": 1.17, "r2scan_rvv10_gap_without_spin_orbit_coupling_eV": 0.67, "spin_orbit_coupling_included": true, "bare_ionisation_energy_eV": 4.65, "bare_electron_affinity_eV": 3.47}, "film": {"formula": "Cu3NbS4", "space_group": "P-43m", "lattice_lengths_A": [5.448, 5.448, 5.448], "face": "(100)", "cells_in_the_ending": 2, "outer_planes_before_relaxing": "Cu, S₄ at 1.4 Å, Cu₄Nb₂ at 2.7 Å", "on_the_relaxed_bare_face": "each element's outermost atom lies at a depth of 0.0 Å for S, 1.2 Å for Nb and 1.2 Å for Cu", "note": "The lattice lengths are the unstrained crystal's, and the bare levels the strained film's.", "hse06_gap_eV": 2.58, "r2scan_rvv10_gap_without_spin_orbit_coupling_eV": 1.81, "spin_orbit_coupling_included": true, "bare_ionisation_energy_eV": 6.63, "bare_electron_affinity_eV": 4.05}, "fit": "2 cells of Cu₃NbS₄(100) on 1 of Zn₃P₂(001), with [011] along [100], in 63.9 Å² and 144 atoms; the film is strained by +3.8% and +3.8% in the plane and −1.0% along its normal", "values": {"valence_offset_eV": -1.65, "conduction_offset_eV": -0.24, "work_of_separation_J_per_m2": 0.6, "shortest_distance_across_A": 2.26, "interface_dipole_eV": 0.34, "alignment": "staggered (type II), with the lower conduction edge in Cu₃NbS₄ and the higher valence edge in Zn₃P₂"}, "standard_errors": {"valence_offset_eV": 0.21, "conduction_offset_eV": 0.21, "work_of_separation_J_per_m2": 0.03, "shortest_distance_across_A": 0.01, "interface_dipole_eV": 0.21}, "definitions": {"valence_offset_eV": "The film's valence edge less the substrate's.", "conduction_offset_eV": "The film's conduction edge less the substrate's.", "work_of_separation_J_per_m2": "The energy to part the interface into two relaxed slabs, with the film still strained.", "shortest_distance_across_A": "The shortest distance between an atom of the substrate and one of the film.", "interface_dipole_eV": "How far joining raises the film's levels against the substrate's, from where a common vacuum level puts them.", "standard_errors": "Rough allowances for tied endings or joined cells, a field in a slab, charge in r²SCAN's bands or a semimetal's gap on the k-mesh. They aren't statistical, and leave out the method's own error."}, "search": ["the learned potential PET-MAD, with D3's dispersion, relaxed 32 placings of 2 pairs of endings, and has a work of separation of 1.00 J/m² for this one, against its own bare slabs", "Zn₃P₂ ends, before relaxing and in one cell of its face, in P₂, Zn₂ at 1.2 Å, Zn₄ at 1.6 Å, P₄ at 2.9 Å (the cut goes through a plane of P₄, and leaves it partly filled, with P₂)", "Cu₃NbS₄(100) is made neutral by a partly filled outer plane, and ends, before relaxing and in 2 cells of its face, in Cu, S₄ at 1.4 Å, Cu₄Nb₂ at 2.7 Å"], "other_endings": ["with Zn₃P₂ ending in Zn₂, P₂ at 1.2 Å, Zn₄ at 2.7 Å (the cut goes through a plane of P₄, and leaves it partly filled, with P₂), the search's own cells rank 0.08 J/m² behind in the same DFT, and that pair was taken no further", "another pair of endings ties with the first, in this ranking or in the potential's alone, so its values could have come first"], "bonding": "shortest distance across 2.26 Å (Cu–P, the film's atom first); contacts within 1.17 times their covalent radii and 0.7 Å of both atoms' shortest: Cu–P 3.1 per nm² at 2.26 Å, S–Zn 4.7 per nm² at 2.44–2.47 Å, Cu–Zn 1.6 per nm² at 2.47 Å", "structure": {"cell_A": [[7.996, 0.0, 0.0], [0.0, 7.996, 0.0], [0.0, 0.0, 60.48]], "symbols": "P P Zn Zn Zn Zn Zn Zn P P P P Zn Zn Zn Zn Zn Zn P P P P Zn Zn Zn Zn Zn Zn P P P P Zn Zn Zn Zn Zn Zn P P P P Zn Zn Zn Zn Zn Zn P P P P Zn Zn Zn Zn Zn Zn P P P P Zn Zn Zn Zn Zn Zn P P P P Zn Zn Zn Zn Zn Zn P P Cu S S S S Cu Cu Nb Cu Cu Nb S S S S Cu Cu S S S S Cu Cu Nb Cu Cu Nb S S S S Cu Cu S S S S Cu Cu Nb Cu Cu Nb S S S S Cu Cu S S S S Cu Cu Nb Cu Cu Nb S S S S Cu", "substrate_atoms": 80, "positions_from_the_learned_potential_A": [[7.99, 0.0, 7.82], [7.99, 4.0, 7.95], [7.98, 6.02, 8.95], [7.96, 1.98, 8.95], [1.62, 0.01, 9.59], [6.36, 0.0, 9.6], [6.42, 4.0, 9.8], [1.56, 4.0, 9.8], [5.98, 1.95, 10.85], [2.01, 1.95, 10.85], [2.01, 6.05, 10.84], [5.98, 6.04, 10.85], [3.99, 5.74, 12.07], [3.99, 2.25, 12.08], [0.0, 2.23, 12.15], [0.0, 5.76, 12.15], [6.02, 7.99, 12.52], [1.98, 7.99, 12.51], [4.0, 0.0, 13.62], [4.0, 4.0, 13.63], [0.0, 0.0, 13.71], [0.0, 4.0, 13.72], [5.97, 4.0, 14.84], [2.02, 4.0, 14.84], [4.0, 1.74, 15.19], [4.0, 6.26, 15.19], [0.0, 6.26, 15.29], [0.0, 1.74, 15.29], [5.97, 2.03, 16.5], [2.03, 2.03, 16.5], [2.03, 5.97, 16.5], [5.97, 5.97, 16.5], [6.26, 0.0, 17.7], [1.74, 0.0, 17.7], [1.74, 4.0, 17.8], [6.26, 4.0, 17.8], [4.0, 5.97, 18.15], [4.0, 2.02, 18.15], [4.0, 0.0, 19.27], [0.0, 0.0, 19.28], [4.0, 4.0, 19.36], [0.0, 4.0, 19.38], [0.0, 6.02, 20.49], [0.0, 1.97, 20.49], [2.26, 0.0, 20.84], [5.74, 0.0, 20.84], [5.74, 4.0, 20.94], [2.26, 4.0, 20.94], [6.03, 1.97, 22.15], [1.97, 1.97, 22.15], [1.97, 6.03, 22.15], [6.03, 6.03, 22.15], [4.0, 5.74, 23.36], [4.0, 2.26, 23.36], [0.0, 2.26, 23.46], [0.0, 5.74, 23.46], [6.02, 0.0, 23.81], [1.97, 0.0, 23.81], [4.0, 0.0, 24.92], [4.0, 3.98, 24.92], [0.0, 0.02, 24.98], [7.99, 3.99, 24.98], [5.99, 3.85, 26.09], [2.01, 3.89, 26.09], [4.01, 1.69, 26.59], [4.02, 6.18, 26.48], [7.96, 6.21, 26.51], [0.02, 1.62, 26.68], [6.04, 2.03, 27.81], [1.99, 2.03, 27.86], [1.96, 5.94, 27.68], [6.02, 5.93, 27.74], [5.52, 7.95, 28.71], [2.49, 7.9, 28.71], [2.46, 4.1, 28.92], [5.55, 4.01, 28.94], [3.89, 6.05, 31.56], [2.62, 1.98, 30.72], [4.01, 0.05, 30.45], [4.0, 3.96, 30.62], [7.89, 6.01, 52.66], [7.9, 4.09, 51.5], [7.9, 7.93, 51.49], [3.9, 0.0, 51.46], [3.9, 4.01, 51.46], [5.85, 4.05, 50.18], [1.96, 4.06, 50.17], [7.9, 6.01, 50.15], [1.96, 7.96, 50.18], [5.85, 7.96, 50.17], [3.9, 2.01, 50.33], [1.8, 6.01, 48.85], [6.0, 6.01, 48.86], [5.78, 2.01, 48.96], [2.02, 2.01, 48.96], [7.89, 6.0, 47.49], [3.9, 2.01, 47.57], [7.91, 4.1, 46.13], [7.9, 7.91, 46.14], [3.91, 0.1, 46.13], [3.9, 3.91, 46.14], [5.9, 4.01, 44.84], [1.91, 4.01, 44.82], [7.9, 6.0, 44.83], [1.9, 0.01, 44.84], [5.91, 0.01, 44.82], [3.91, 2.01, 44.83], [1.81, 6.01, 43.52], [6.0, 6.0, 43.52], [5.81, 2.02, 43.52], [2.0, 2.01, 43.52], [7.9, 6.0, 42.13], [3.9, 2.01, 42.13], [7.91, 4.1, 40.74], [7.9, 7.91, 40.75], [3.91, 0.1, 40.74], [3.9, 3.91, 40.75], [5.9, 4.01, 39.44], [1.91, 4.01, 39.43], [7.9, 6.0, 39.44], [1.9, 0.01, 39.44], [5.91, 0.01, 39.43], [3.91, 2.01, 39.44], [1.81, 6.01, 38.13], [6.0, 6.0, 38.13], [5.81, 2.02, 38.13], [2.0, 2.01, 38.13], [7.92, 6.0, 36.76], [3.89, 2.02, 36.72], [7.92, 4.13, 35.42], [7.92, 7.88, 35.43], [3.87, 0.17, 35.35], [3.87, 3.86, 35.33], [5.92, 4.0, 34.24], [1.88, 3.99, 34.12], [7.89, 6.01, 34.05], [1.88, 0.03, 34.14], [5.91, 0.01, 34.26], [3.92, 2.01, 33.95], [1.9, 6.01, 32.91], [5.83, 6.02, 33.02], [6.11, 2.0, 33.06], [1.75, 1.99, 32.88], [5.02, 1.98, 31.14]], "relaxed_positions_A": [[7.99, 0.0, 7.82], [7.99, 4.0, 7.95], [7.98, 6.02, 8.95], [7.96, 1.98, 8.95], [1.62, 0.01, 9.59], [6.36, 0.0, 9.6], [6.42, 4.0, 9.8], [1.56, 4.0, 9.8], [5.98, 1.95, 10.85], [2.01, 1.95, 10.85], [2.01, 6.05, 10.84], [5.98, 6.04, 10.85], [3.99, 5.74, 12.07], [3.99, 2.25, 12.08], [0.0, 2.23, 12.15], [0.0, 5.76, 12.15], [6.02, 7.99, 12.52], [1.98, 7.99, 12.51], [4.0, 0.0, 13.62], [4.0, 4.0, 13.63], [0.0, 0.0, 13.71], [0.0, 4.0, 13.72], [5.97, 4.0, 14.84], [2.02, 4.0, 14.84], [4.0, 1.74, 15.19], [4.0, 6.26, 15.19], [0.0, 6.26, 15.29], [0.0, 1.74, 15.29], [5.97, 2.03, 16.5], [2.03, 2.03, 16.5], [2.03, 5.97, 16.5], [5.97, 5.97, 16.5], [6.26, 0.0, 17.7], [1.74, 0.0, 17.7], [1.74, 4.0, 17.8], [6.26, 4.0, 17.8], [4.0, 5.97, 18.15], [4.0, 2.02, 18.15], [4.0, 0.0, 19.27], [0.0, 0.0, 19.28], [4.0, 4.0, 19.36], [0.0, 4.0, 19.38], [0.0, 6.02, 20.49], [0.0, 1.97, 20.49], [2.26, 0.0, 20.84], [5.74, 0.0, 20.84], [5.74, 4.0, 20.94], [2.26, 4.0, 20.94], [6.03, 1.97, 22.15], [1.97, 1.97, 22.15], [1.97, 6.03, 22.15], [6.03, 6.03, 22.15], [4.0, 5.74, 23.36], [4.0, 2.26, 23.36], [0.0, 2.26, 23.46], [0.0, 5.74, 23.46], [6.02, 0.0, 23.81], [1.97, 0.0, 23.81], [4.0, 0.0, 24.92], [4.01, 3.97, 24.95], [0.0, 0.02, 24.99], [8.0, 3.98, 24.99], [6.0, 3.94, 26.12], [2.01, 4.02, 26.07], [4.01, 1.73, 26.59], [4.03, 6.21, 26.51], [7.95, 6.25, 26.54], [0.0, 1.7, 26.63], [6.04, 2.03, 27.82], [1.95, 2.01, 27.9], [1.95, 5.96, 27.71], [6.03, 5.94, 27.79], [5.52, 7.97, 28.75], [2.52, 7.9, 28.75], [2.44, 4.1, 28.91], [5.57, 4.0, 28.95], [3.89, 6.03, 31.52], [2.57, 1.99, 30.56], [4.02, 0.06, 30.52], [3.99, 3.97, 30.63], [7.89, 6.01, 52.65], [7.9, 4.09, 51.48], [7.9, 7.93, 51.48], [3.9, 0.0, 51.45], [3.9, 4.01, 51.44], [5.85, 4.05, 50.16], [1.96, 4.06, 50.16], [7.9, 6.01, 50.14], [1.96, 7.96, 50.16], [5.85, 7.96, 50.16], [3.9, 2.01, 50.32], [1.81, 6.01, 48.84], [6.0, 6.01, 48.84], [5.78, 2.01, 48.95], [2.02, 2.01, 48.95], [7.9, 6.0, 47.48], [3.9, 2.01, 47.55], [7.91, 4.1, 46.12], [7.9, 7.91, 46.12], [3.91, 0.1, 46.12], [3.9, 3.91, 46.12], [5.9, 4.01, 44.82], [1.91, 4.01, 44.81], [7.91, 6.01, 44.82], [1.91, 0.01, 44.82], [5.91, 0.01, 44.81], [3.91, 2.01, 44.82], [1.81, 6.01, 43.51], [6.0, 6.0, 43.51], [5.81, 2.02, 43.51], [2.01, 2.01, 43.51], [7.9, 6.01, 42.12], [3.91, 2.01, 42.12], [7.91, 4.1, 40.73], [7.9, 7.91, 40.73], [3.91, 0.1, 40.73], [3.9, 3.91, 40.73], [5.9, 4.01, 39.43], [1.91, 4.01, 39.42], [7.91, 6.01, 39.42], [1.91, 0.01, 39.43], [5.91, 0.01, 39.42], [3.91, 2.01, 39.42], [1.81, 6.01, 38.12], [6.0, 6.0, 38.12], [5.81, 2.02, 38.12], [2.01, 2.01, 38.12], [7.92, 6.0, 36.75], [3.89, 2.02, 36.68], [7.93, 4.13, 35.43], [7.93, 7.89, 35.44], [3.87, 0.17, 35.32], [3.87, 3.86, 35.31], [5.93, 4.0, 34.24], [1.87, 3.98, 34.11], [7.9, 6.01, 34.07], [1.87, 0.04, 34.12], [5.93, 0.02, 34.25], [3.93, 2.01, 33.89], [1.88, 6.01, 32.9], [5.88, 6.01, 32.99], [6.15, 2.0, 33.08], [1.76, 2.0, 32.87], [4.96, 2.0, 31.18]], "largest_force_eV_per_A": 0.024}, "notes_on_the_results": {"warnings": ["Zn₃P₂'s bare levels, and so the dipole, are those of its partly filled plane, and may be far from a real surface's. So may the line-up, where the crystals hardly bond.", "In the slab of Cu₃NbS₄, the elements' potentials have shifted from the bulk's by amounts that differ by 0.41 eV, and their mean places its edges.", "Cu₃NbS₄'s bare levels, and so the dipole, are those of its partly filled plane, and may be far from a real surface's. So may the line-up, where the crystals hardly bond.", "The joined cell has rearranged, moving an atom of Zn in Zn₃P₂ by 2.1 Å, and another search could end elsewhere.", "Alone, the slab of Zn₃P₂ has rearranged, moving an atom of Zn by 1.4 Å. Its bare levels are that slab's, and the work is measured against it.", "Alone, the slab of Cu₃NbS₄ has rearranged, moving an atom of Cu by 4.0 Å. Its bare levels are that slab's, and the work is measured against it.", "The joined cell is the search's own, and wasn't started again from the lower bare film, so it may not be the lowest. A lower one would have a higher work, and could have another line-up and dipole.", "The comparison with measurements had each search's own bare slabs and joined cell, so it doesn't test a work that is found this way."]}, "run_times": ["structure search with the learned potential PET-MAD and D3 (144 atoms): 532 s on 16 vCPUs (AMD EPYC).", "r²SCAN+rVV10 potentials and edges of a bulk crystal in our DFT code, 2 runs (8 to 40 atoms): 8 to 21 s each on 16 vCPUs (AMD EPYC, Intel Xeon).", "HSE06 band edges of a bulk crystal in our DFT code (40 atoms): 12 s on 60 vCPUs (AMD EPYC).", "HSE06 band edges of a bulk crystal in our DFT code (8 atoms): 28 s on 16 vCPUs (AMD EPYC).", "r²SCAN+rVV10 relaxation of a slab in our DFT code, 5 runs (64 to 144 atoms): 46 to 425 s each on 16 vCPUs (AMD EPYC, Intel Xeon).", "r²SCAN+rVV10 single point of a slab in our DFT code, 5 runs (64 to 144 atoms): 61 to 422 s each on 16 vCPUs (AMD EPYC).", "r²SCAN+rVV10 relaxation of the film that starts from the table's slab in our DFT code (64 atoms): 577 s on 16 vCPUs (Intel Xeon).", "r²SCAN+rVV10 single point of the film that starts from the table's slab in our DFT code (64 atoms): 52 s on 16 vCPUs (Intel Xeon).", "HSE06 band edges of Zn₃P₂, at listed points and over the zone, in our DFT code (40 atoms): 39 s on 16 vCPUs (AMD EPYC).", "HSE06 band edges of Cu₃NbS₄, at listed points and over the zone, in our DFT code (8 atoms): 17 s on 16 vCPUs (AMD EPYC)."]}